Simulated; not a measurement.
{"formula": "Cs2Pt3NpS6", "space_group": "Fmmm", "property": "lattice thermal conductivity", "of": {"temperature_K": 300}, "method": {"name": "harmonic phonons by finite displacements in r²SCAN+rVV10", "program": "Our DFT code for the forces and phonopy 4.13 for the interpolation, with our own scripts for the force constants and sums", "known_error": "In our tests of r²SCAN, 11 of 136 crystals with a measured structure had an imaginary mode, and in 7 crystals whose lowest mode was at 20i to 73i cm⁻¹, VASP's lay within 9 cm⁻¹ of it."}, "notes": ["Wavevectors q are in the reciprocal axes of the conventional cell.", "The vibrations are calculated without spin–orbit coupling, which can shift them with such heavy atoms.", "We haven't tested the vibrations of any compound of Np, Pu, Am or Cm against measurement.", "The remaining notes are on the crystal's structure and ground state.", "A partly filled 5f shell has several states in r²SCAN, and a calculation can end in one that is up to 0.1 eV per atom above the lowest, with another gap and another ranking of the magnetic orders.", "The ground state's moments on neptunium are the spins alone, without the orbital moments that spin–orbit coupling brings. The real moments on neptunium, and their order, may be quite different, or they may vanish.", "r²SCAN puts the filled 5f levels of neptunium too high and the empty ones too low, so the real gap may be much wider than r²SCAN's.", "With spin–orbit coupling a gap in r²SCAN+rVV10 is usually too narrow, so it needn't be nearer the real one than the gap without.", "r²SCAN+rVV10 can choose the wrong magnetic order, or give one to a crystal that really has none."], "caution": "Some of these results are doubtful; see the notes after them.", "values": {"conductivity_W_per_m_K": null}, "structure": {"cell": {"a": 9.731, "b": 14.958, "c": 17.008}, "sites": [["Cs", "8f", 0.25, 0.25, 0.25], ["Cs", "8h", 0, 0.1975, 0], ["Pt", "8g", 0.3317, 0, 0], ["Pt", "16n", 0.1649, 0, 0.1594], ["Np", "8i", 0, 0, 0.3294], ["S", "16m", 0, 0.1068, 0.1974], ["S", "32p", 0.1894, 0.1068, 0.4]], "relaxed_in": "r²SCAN+rVV10", "starting_structure": "a guess, made by putting other elements into another crystal's structure, and relaxing or resizing it with learned potentials"}, "ground_state": {"method": "r²SCAN+rVV10", "program": "our DFT code", "energy_above_hull_meV_per_atom": 0, "magnetic_order": "antiferromagnetic"}, "notes_on_the_results": {"notes": ["No conductivity was calculated, since the Boltzmann equation needs every phonon to be real.", "There are imaginary modes at 5 of the 5 wavevectors that were calculated. The lowest calculated mode is 51i cm⁻¹ at the zone-boundary point q = (0, 0, 1). It has 42% of its kinetic energy on Np, 31% on Pt and 24% on S. Np moves furthest. So the crystal would distort at 0 K, unless zero-point motion prevents it. Heat can make such a structure stable, which harmonic phonons can't show."]}, "run_times": {"this_property": ["Our DFT code, r²SCAN+rVV10 single point, 92 runs (spin-polarised): from 5.7 min (24 atoms, 4×4×4 k-mesh) to 1.9 h (48 atoms, 32 k-points) on 16 vCPUs, summing to 49 h.", "Our DFT code, PBEsol+U single point, 4 runs (24 atoms, 16 k-points, spin-polarised): from 75 s to 3.9 min on 4 vCPUs (Intel Xeon), summing to 8.0 min.", "Our DFT code, PBEsol+U single point (24 atoms, 72 k-points, spin-polarised): 1.9 min on 16 vCPUs (Intel Xeon).", "Our DFT code, PBEsol+U search for the lowest filling of the orbitals, 2 runs (24 atoms, 4 k-points, spin-polarised, light settings): 39 to 87 s each on 4 vCPUs (Intel Xeon).", "Our DFT code, PBEsol+U relaxation (24 atoms, 16 k-points, spin-polarised, 8 steps): 2.4 min on 16 vCPUs (Intel Xeon).", "Our DFT code, PBEsol+U single point with band energies, 3 runs (24 atoms, 72 k-points, spin-polarised): from 2.1 min (bands at 22 k-points) to 5.3 min (bands at 51 k-points) on 16 vCPUs (Intel Xeon), summing to 10 min.", "Our DFT code, PBEsol+U DFPT permittivity and Born charges with their ground state, 2 runs (24 atoms, spin-polarised): 17 min (45 k-points, 192-point k-mesh for the field's response in a reduced basis) and 3.1 h (189 k-points, 320-point k-mesh for the field's response in a reduced basis) on 32 vCPUs.", "phonopy, phonon spectrum and thermal properties from given force constants (24 atoms): 15 s on 4 vCPUs (Intel Xeon).", "phonopy, phonon density of states from given force constants (24 atoms): 5 s on 4 vCPUs (Intel Xeon).", "Together these used 905 vCPU-hours."]}}